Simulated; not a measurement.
{"formula": "Ba12Cu5In", "space_group": "Immm", "property": "orbital make-up of the electronic states", "method": {"name": "r²SCAN, with Löwdin's projections of the states", "program": "our DFT code", "known_error": "In our tests on 61 crystals, our DFT code and VASP agreed within 0.05 eV on a centre and 1 point on a share nine times in ten, but another choice of orbitals often changes a share by 10 to 60% of itself, and typically moves a centre by 0.1 eV, or by 0.3 for an early metal's d and 0.7 for a metal's p."}, "notes": ["Our DFT code projects the states on free atoms' orbitals, made orthogonal by Löwdin's method, and our own script averages over energy, so counts and shares are approximate.", "The remaining notes are on the crystal's structure and ground state.", "r²SCAN can give a metal moments that are too large, or that the real one lacks, and can choose the wrong order."], "caution": "Some of these results are doubtful; see the notes after them.", "structure": {"cell": {"a": 10.882, "b": 11.584, "c": 11.756}, "sites": [["Ba", "8l", 0, 0.1753, 0.2317], ["Ba", "8m", 0.3164, 0, 0.3362], ["Ba", "8n", 0.2831, 0.1741, 0], ["Cu", "2a", 0, 0, 0], ["Cu", "4g", 0, 0.3352, 0], ["Cu", "4j", 0.5, 0, 0.1033], ["In", "2c", 0.5, 0.5, 0]], "relaxed_in": "r²SCAN", "starting_structure": "a guess, made by putting other elements into a known structure and scaling its cell"}, "values": {"filled_shells": null, "shares_at_the_fermi_level_percent": null}, "ground_state": {"method": "r²SCAN", "program": "our DFT code", "energy_above_hull_meV_per_atom": 63, "magnetic_order": "ferromagnetic", "kind_of_order_is_decided_in_this_method": false}, "notes_on_the_results": {"notes": ["A run for this analysis departs from the ground state's: a moment differs by 1.05 μB. So one of the two isn't converged, or they are in different states. For that reason its figures, which follow, don't count as the crystal's values. Filled states per atom, of the shells that this analysis covers, with their centre, and in brackets their mean energies around the 10% and the 90% mark: Ba 5p, 6.0 electrons at −14.42 eV (−14.72 to −14.15); Cu 3d, 9.9 electrons at −2.72 eV (−3.09 to −2.41); In 5s, 1.7 electrons at −4.83 eV (−4.94 to −3.37); In 5p, 3.5 electrons at −0.71 eV (−2.12 to −0.21). Energies are from the Fermi level, and states are counted down to −12 eV, or −17 for Ba 5p, In 5s and In 5p. A shell may have gaps between its marks, and a little weight in a distant band can pull either one far out.", "A run for this analysis departs from the ground state's: a moment differs by 1.05 μB. So one of the two isn't converged, or they are in different states. For that reason its figures, which follow, don't count as the crystal's values. States at the Fermi level, per eV and per atom of each element: Ba 5d 0.713, Cu 3d 0.038, In 5s 0.014 and In 5p 0.669. So the states there are 72% Ba 5d, 2% Cu 3d, 6% In 5p and 21% in other orbitals. The d shell of Ba is wide enough to take in part of its neighbours' states, so its share can be too high. All the states, of both spins, per eV and atom: 0.659 at the Fermi level. Below it they average 0.899 over 0.3 eV and 0.728 over 1.5 eV, and above it 0.790 and 1.196. Within 1.5 eV of the Fermi level, and averaged over about 0.1 eV, that density is highest (1.64) at the upper end of that range. It is lowest (0.29) at the lower end of that range.", "The remaining notes are on the crystal's structure and ground state.", "The magnetic order is undecided, since no order with opposed spins was tried."]}, "run_times": {"this_property": ["Our DFT code, r²SCAN single point with density of states, 2 runs (18 atoms, 5×5×5 k-mesh, 9×9×9 k-mesh for the density of states, spin-polarised): 30 to 32 min each on 16 vCPUs (Intel Xeon).", "Our DFT code, r²SCAN single point with density of states, 2 runs (18 atoms, 7×7×7 k-mesh, 9×9×9 k-mesh for the density of states, spin-polarised): 29 to 31 min each on 32 vCPUs (Intel Xeon).", "Together these used 49 vCPU-hours.", "Of these, the runs added for the analysis of the shells (methods run: r²SCAN) used 25 vCPU-hours.", "Of these, the runs added for the analysis of the Fermi level (methods run: r²SCAN) used 24 vCPU-hours.", "A calculation may also rest on runs that weren't added for it."]}}